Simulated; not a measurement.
{"material": "R-3m BaGeF₆(10-10) on Fd-3m Lu₂Ti₂O₇(100)", "family": "junctions of semiconductors and insulators", "design": {"substrate": "Lu2Ti2O7", "film": "BaGeF6", "fit": 1}, "method": "One abrupt interface between two stoichiometric slabs in vacuum, at 0 K, with the film strained to the substrate. Indices are on the axes of each space group's standard setting. Each crystal was relaxed beforehand in r²SCAN+rVV10 in VASP. The learned potential PET-MAD ranked its faces and endings, and with D3 chose the arrangement, and but for magnetic metals and some other magnets set the film's thinning and inner displacements and each slab's far face, which DFT holds as they are. r²SCAN+rVV10 in our DFT code (PAW, 480 eV, dipole correction) relaxed up to 6 Å on each side of the interface, and the same atoms of each slab alone, for up to three pairs of endings. The values are those of the pair with the highest work of separation less the cost of its two cuts, which is the potential's less what the bare slabs gain in DFT. Band edges are those of the unstrained bulk crystals in HSE06, plus any spin–orbit shift from r²SCAN in VASP, lined up by the atoms' potentials in each slab's middle, and followed to the interface along any field there.", "check_against_measurements": {"summary": "The valence offsets were compared with published measurements on 103 pairs, whatever face was measured, and the conduction offsets on 40, many of them derived from measured gaps. They were 0.91 and 0.93 eV off (root mean square). Half of the valence offsets were within 0.38 eV, but 19 missed by over 1 eV, and the worst by 3.9 eV. Sorted afterwards, those with a face that is said to be made neutral by a partly filled plane, or with a warning of a field, did no better than predicting no change, and those with a gap of over 6 eV were about 1.2 eV off. The work and the dipole are unchecked. About a fifth of the library was added after this comparison: most of its magnets, ordered alloys and semimetals, every crystal of over 24 atoms, and those with Pr, Nd or a noble gas.", "properties": {"valence offset": {"bar": "missed, with a mean error in a change of 0.92 eV, against a bar of 0.35 and 1.76 for predicting no change", "least_change_taken_as_resolved": "0.95 eV"}, "conduction offset": {"bar": "missed, with a mean error in a change of 0.70 eV, against a bar of 0.35 and 1.42 for predicting no change", "least_change_taken_as_resolved": "0.95 eV"}}}, "known_limit": "Where our DFT code holds a lanthanide's 4f shell in the core, it uses pslibrary's PAW files with an added f projector. That projector was set by agreement with VASP, so a repeat in VASP isn't wholly independent.", "warnings": ["The 4f electrons of Lu are held in the core, as for a trivalent atom, by pslibrary's PAW files with an added f projector that was set by agreement with VASP.", "Nothing tests how far the two crystals would react in time, or whether this interface could be grown. Other faces, endings or oxygen contents can give very different values."], "caution": "Some of these results are doubtful; see the notes after them.", "substrate": {"formula": "Lu2Ti2O7", "space_group": "Fd-3m", "lattice_lengths_A": [9.937, 9.937, 9.937], "face": "(100)", "cells_in_the_ending": 1, "outer_planes_before_relaxing": "O, LuTi at 1.2 Å, O at 2.1 Å, O₄ at 2.5 Å (the cut goes through a plane of O₅, and leaves it partly filled, with O)", "on_the_relaxed_bare_face": "each element's outermost atom lies at a depth of 0.0 Å for O, 1.2 Å for Ti and 1.3 Å for Lu", "hse06_gap_eV": 4.27, "r2scan_rvv10_gap_without_spin_orbit_coupling_eV": 3.05, "spin_orbit_coupling_included": true, "bare_ionisation_energy_eV": 7.16, "bare_electron_affinity_eV": 2.89}, "film": {"formula": "BaGeF6", "space_group": "R-3m", "lattice_lengths_A": [7.271, 7.271, 7.058], "face": "(10-10)", "cells_in_the_ending": 1, "outer_planes_before_relaxing": "F, F₂ at 0.7 Å, BaGe at 1.4 Å, F₃ at 2.1 Å (the cut goes through a plane of F₃, and leaves it partly filled, with F)", "on_the_relaxed_bare_face": "each element's outermost atom lies at a depth of 0.0 Å for F, 1.3 Å for Ge and 1.5 Å for Ba", "note": "The lattice lengths are the unstrained crystal's, and the bare levels the strained film's.", "hse06_gap_eV": 8.56, "r2scan_rvv10_gap_without_spin_orbit_coupling_eV": 7.0, "spin_orbit_coupling_included": true, "bare_ionisation_energy_eV": 10.78, "bare_electron_affinity_eV": 2.22}, "fit": "1 cell of BaGeF₆(10-10) on 1 of Lu₂Ti₂O₇(100), with [1-210] along [011], in 49.4 Å² and 160 atoms; the film is strained by −0.4% and −3.4% in the plane and +2.3% along its normal", "values": {"valence_offset_eV": -3.16, "conduction_offset_eV": 1.12, "work_of_separation_J_per_m2": 1.01, "shortest_distance_across_A": 2.37, "interface_dipole_eV": 0.46, "alignment": "straddling (type I), with the lower conduction edge in Lu₂Ti₂O₇ and the higher valence edge in Lu₂Ti₂O₇"}, "standard_errors": {}, "definitions": {"valence_offset_eV": "The film's valence edge less the substrate's.", "conduction_offset_eV": "The film's conduction edge less the substrate's.", "work_of_separation_J_per_m2": "The energy to part the interface into two relaxed slabs, with the film still strained.", "shortest_distance_across_A": "The shortest distance between an atom of the substrate and one of the film.", "interface_dipole_eV": "How far joining raises the film's levels against the substrate's, from where a common vacuum level puts them."}, "search": ["the learned potential PET-MAD, with D3's dispersion, relaxed 96 placings of 2 pairs of endings, and has a work of separation of 1.07 J/m² for this one", "Lu₂Ti₂O₇ ends, before relaxing and in one cell of its face, in O, LuTi at 1.2 Å, O at 2.1 Å, O₄ at 2.5 Å (the cut goes through a plane of O₅, and leaves it partly filled, with O)", "BaGeF₆ ends, before relaxing and in one cell of its face, in F, F₂ at 0.7 Å, BaGe at 1.4 Å, F₃ at 2.1 Å (the cut goes through a plane of F₃, and leaves it partly filled, with F)"], "other_endings": ["in the same DFT with Lu₂Ti₂O₇ ending in O₂, LuTi at 1.2 Å, O at 2.1 Å, O₃ at 2.5 Å (the cut goes through a plane of O₅, and leaves it partly filled, with O₂), which ranks 0.06 J/m² behind: valence offset −2.10 eV, conduction offset +2.19 eV, dipole −0.42 eV and work of separation 1.06 J/m², with a bare ionisation energy of 9.11 eV for Lu₂Ti₂O₇ and F–Lu nearest across (its joined cell's furthest atom, of O, moved 1.51 Å; less sure, for a rearranged joined cell and a rearranged bare slab)"], "bonding": "shortest distance across 2.37 Å (F–Lu, the film's atom first); contacts within 1.17 times their covalent radii and 0.7 Å of both atoms' shortest: F–Lu 6.1 per nm² at 2.37–2.40 Å, Ba–O 8.1 per nm² at 2.64–3.12 Å", "structure": {"cell_A": [[7.027, 0.0, 0.0], [0.0, 7.027, 0.0], [0.0, 0.0, 56.0]], "symbols": "O Lu Ti O O O O O O Lu Lu Ti Ti O O O O O O O Lu Lu Ti Ti O O O O O O O Lu Lu Ti Ti O O O O O O O Lu Lu Ti Ti O O O O O O O Lu Lu Ti Ti O O O O O O O Lu Lu Ti Ti O O O O O O O Lu Lu Ti Ti O O O O O O Lu Ti O F F F Ba Ge F F F F F F Ba Ge F F F F F F Ba Ge F F F F F F Ba Ge F F F F F F Ba Ge F F F F F F Ba Ge F F F F F F Ba Ge F F F F F F Ba Ge F F F F F F Ba Ge F F F", "substrate_atoms": 88, "positions_from_the_learned_potential_A": [[5.33, 2.23, 7.48], [5.54, 0.49, 8.79], [5.23, 3.57, 8.66], [3.63, 4.05, 9.33], [3.73, 0.23, 9.71], [6.2, 5.16, 9.09], [1.24, 2.65, 9.77], [5.45, 2.34, 9.99], [0.02, 0.21, 10.28], [3.16, 2.17, 10.56], [3.47, 5.58, 11.01], [6.93, 5.45, 10.88], [0.15, 2.04, 11.01], [7.02, 3.74, 11.94], [3.5, 3.65, 12.15], [1.49, 5.78, 11.87], [5.72, 1.52, 12.34], [1.59, 1.59, 12.16], [5.48, 5.72, 11.92], [3.51, 6.97, 12.82], [1.81, 3.49, 13.49], [5.26, 3.48, 13.4], [5.3, 0.12, 13.42], [1.77, 0.03, 13.43], [0.0, 0.0, 14.27], [0.0, 3.51, 14.68], [2.05, 1.47, 14.68], [4.98, 5.56, 14.68], [2.05, 5.56, 14.68], [4.98, 1.47, 14.68], [3.51, 3.51, 15.09], [0.0, 5.27, 15.92], [0.0, 1.76, 15.92], [3.51, 1.76, 15.92], [3.51, 5.27, 15.92], [3.51, 7.03, 16.75], [0.0, 0.0, 17.16], [4.98, 2.05, 17.16], [2.05, 4.98, 17.16], [4.98, 4.98, 17.16], [2.05, 2.05, 17.16], [7.03, 3.51, 17.57], [5.27, 0.0, 18.4], [1.76, 7.03, 18.4], [1.76, 3.51, 18.4], [5.27, 3.51, 18.4], [3.51, 3.51, 19.24], [3.51, 7.03, 19.64], [5.56, 4.98, 19.64], [1.47, 2.05, 19.64], [5.56, 2.05, 19.64], [1.47, 4.98, 19.64], [0.0, 7.03, 20.05], [3.51, 1.76, 20.89], [3.51, 5.27, 20.89], [0.0, 5.27, 20.89], [0.0, 1.76, 20.89], [7.03, 3.51, 21.72], [3.51, 3.51, 22.13], [1.47, 5.56, 22.13], [5.56, 1.47, 22.13], [1.47, 1.47, 22.13], [5.56, 5.56, 22.13], [3.51, 7.03, 22.54], [1.75, 3.53, 23.42], [5.32, 3.56, 23.34], [5.29, 6.99, 23.38], [1.8, 6.9, 23.38], [0.0, 0.06, 23.94], [7.01, 3.41, 24.69], [1.99, 1.35, 24.84], [5.1, 5.46, 24.69], [2.21, 5.49, 24.47], [5.02, 1.25, 24.93], [3.51, 3.3, 24.82], [6.67, 4.86, 26.33], [7.03, 1.43, 25.76], [3.45, 1.57, 25.89], [3.62, 4.99, 25.8], [3.47, 6.81, 26.51], [0.39, 6.79, 26.93], [1.91, 4.64, 26.84], [4.68, 4.2, 27.01], [2.9, 1.98, 27.71], [0.16, 2.85, 27.56], [2.07, 6.61, 28.18], [1.79, 3.43, 28.15], [2.04, 4.73, 29.36], [5.68, 5.1, 48.52], [6.93, 2.82, 47.91], [4.47, 2.83, 47.8], [5.71, 0.46, 46.99], [5.73, 3.92, 47.18], [2.15, 2.66, 46.28], [4.5, 5.0, 46.36], [0.0, 5.0, 46.46], [3.39, 0.45, 45.77], [0.94, 0.47, 45.68], [5.8, 2.9, 45.66], [2.21, 5.0, 44.91], [2.2, 1.53, 44.93], [5.65, 0.32, 44.17], [1.0, 2.57, 44.08], [3.49, 2.54, 44.18], [6.95, 5.22, 43.52], [4.48, 5.15, 43.46], [2.23, 0.39, 43.54], [5.73, 2.75, 42.77], [5.71, 6.25, 42.73], [2.14, 4.99, 42.03], [4.45, 0.23, 41.97], [6.91, 0.36, 42.0], [3.47, 2.91, 41.36], [1.01, 2.78, 41.33], [5.78, 5.18, 41.3], [2.2, 0.4, 40.6], [2.2, 3.91, 40.59], [5.65, 2.65, 39.89], [0.94, 4.92, 39.83], [3.39, 5.05, 39.86], [6.98, 0.57, 39.21], [4.52, 0.44, 39.18], [2.27, 2.84, 39.15], [5.72, 5.08, 38.45], [5.72, 1.57, 38.44], [2.14, 0.31, 37.74], [4.45, 2.58, 37.68], [6.91, 2.7, 37.71], [3.47, 5.25, 37.06], [1.01, 5.12, 37.03], [5.78, 0.49, 37.0], [2.2, 2.74, 36.3], [2.2, 6.26, 36.3], [5.65, 4.99, 35.59], [0.94, 0.23, 35.53], [3.39, 0.36, 35.56], [6.98, 2.91, 34.92], [4.52, 2.78, 34.89], [2.27, 5.18, 34.85], [5.7, 0.42, 34.16], [5.74, 3.93, 34.16], [1.89, 2.65, 33.16], [4.52, 4.98, 33.35], [6.99, 5.06, 33.54], [3.27, 0.55, 32.77], [0.83, 0.47, 32.32], [5.82, 2.87, 32.71], [2.21, 5.07, 32.03], [2.14, 1.54, 31.78], [5.41, 0.42, 31.26], [1.04, 2.5, 30.71], [3.44, 2.66, 31.22], [6.79, 5.25, 31.05], [4.45, 5.19, 30.37], [2.54, 0.43, 30.38], [5.46, 2.75, 29.6], [5.83, 6.28, 29.98], [4.79, 0.17, 28.84], [0.19, 0.3, 29.52], [6.34, 5.13, 28.68]], "relaxed_positions_A": [[5.33, 2.23, 7.48], [5.54, 0.49, 8.79], [5.23, 3.57, 8.66], [3.63, 4.05, 9.33], [3.73, 0.23, 9.71], [6.2, 5.16, 9.09], [1.24, 2.65, 9.77], [5.45, 2.34, 9.99], [0.02, 0.21, 10.28], [3.16, 2.17, 10.56], [3.47, 5.58, 11.01], [6.93, 5.45, 10.88], [0.15, 2.04, 11.01], [7.02, 3.74, 11.94], [3.5, 3.65, 12.15], [1.49, 5.78, 11.87], [5.72, 1.52, 12.34], [1.59, 1.59, 12.16], [5.48, 5.72, 11.92], [3.51, 6.97, 12.82], [1.81, 3.49, 13.49], [5.26, 3.48, 13.4], [5.3, 0.12, 13.42], [1.77, 0.03, 13.43], [0.0, 0.0, 14.27], [0.0, 3.51, 14.68], [2.05, 1.47, 14.68], [4.98, 5.56, 14.68], [2.05, 5.56, 14.68], [4.98, 1.47, 14.68], [3.51, 3.51, 15.09], [0.0, 5.27, 15.92], [0.0, 1.76, 15.92], [3.51, 1.76, 15.92], [3.51, 5.27, 15.92], [3.51, 7.03, 16.75], [0.0, 0.0, 17.16], [4.98, 2.05, 17.16], [2.05, 4.98, 17.16], [4.98, 4.98, 17.16], [2.05, 2.05, 17.16], [7.03, 3.51, 17.57], [5.27, 0.0, 18.4], [1.76, 7.03, 18.4], [1.76, 3.51, 18.4], [5.27, 3.51, 18.4], [3.51, 3.51, 19.24], [3.51, 7.03, 19.64], [5.56, 4.98, 19.64], [1.47, 2.05, 19.64], [5.56, 2.05, 19.64], [1.47, 4.98, 19.64], [0.0, 7.03, 20.05], [3.51, 1.76, 20.89], [3.51, 5.27, 20.89], [0.0, 5.27, 20.89], [0.0, 1.76, 20.89], [7.03, 3.51, 21.72], [3.51, 3.51, 22.13], [1.47, 5.56, 22.13], [5.56, 1.47, 22.13], [1.47, 1.47, 22.13], [5.56, 5.56, 22.13], [3.51, 7.03, 22.54], [1.75, 3.56, 23.39], [5.32, 3.58, 23.32], [5.28, 7.01, 23.36], [1.79, 6.92, 23.37], [-0.0, 0.07, 23.93], [7.01, 3.41, 24.66], [1.99, 1.35, 24.82], [5.11, 5.46, 24.68], [2.2, 5.48, 24.45], [5.02, 1.26, 24.92], [3.51, 3.31, 24.79], [6.66, 4.86, 26.29], [7.03, 1.43, 25.69], [3.44, 1.59, 25.87], [3.62, 5.0, 25.77], [3.43, 6.82, 26.49], [0.37, 6.8, 26.86], [1.88, 4.66, 26.82], [4.68, 4.21, 26.99], [2.89, 2.0, 27.7], [0.13, 2.85, 27.48], [2.03, 6.6, 28.13], [1.77, 3.44, 28.11], [2.04, 4.74, 29.32], [5.68, 5.09, 48.46], [6.93, 2.8, 47.85], [4.47, 2.82, 47.73], [5.71, 0.45, 46.92], [5.74, 3.91, 47.12], [2.16, 2.65, 46.21], [4.5, 4.99, 46.29], [0.01, 4.99, 46.4], [3.39, 0.44, 45.7], [0.94, 0.46, 45.61], [5.8, 2.89, 45.59], [2.22, 4.98, 44.84], [2.2, 1.52, 44.86], [5.66, 0.31, 44.1], [1.0, 2.56, 44.01], [3.49, 2.53, 44.11], [6.96, 5.21, 43.45], [4.49, 5.14, 43.39], [2.23, 0.38, 43.48], [5.74, 2.74, 42.71], [5.72, 6.24, 42.67], [2.14, 4.98, 41.97], [4.45, 0.22, 41.91], [6.91, 0.35, 41.94], [3.47, 2.9, 41.29], [1.01, 2.77, 41.26], [5.78, 5.17, 41.23], [2.21, 0.39, 40.53], [2.21, 3.9, 40.52], [5.66, 2.64, 39.82], [0.94, 4.91, 39.76], [3.4, 5.04, 39.79], [6.99, 0.56, 39.14], [4.52, 0.43, 39.11], [2.27, 2.82, 39.08], [5.72, 5.07, 38.38], [5.72, 1.56, 38.38], [2.14, 0.3, 37.67], [4.45, 2.57, 37.61], [6.91, 2.69, 37.64], [3.47, 5.24, 37.0], [1.01, 5.11, 36.96], [5.78, 0.48, 36.93], [2.21, 2.73, 36.23], [2.21, 6.24, 36.23], [5.66, 4.98, 35.52], [0.94, 0.22, 35.46], [3.4, 0.35, 35.49], [6.99, 2.9, 34.85], [4.52, 2.77, 34.82], [2.27, 5.17, 34.79], [5.7, 0.41, 34.03], [5.74, 3.92, 34.08], [1.92, 2.63, 33.13], [4.52, 4.97, 33.29], [7.0, 5.05, 33.48], [3.28, 0.52, 32.7], [0.84, 0.45, 32.3], [5.82, 2.86, 32.64], [2.22, 5.05, 31.94], [2.14, 1.53, 31.74], [5.42, 0.44, 31.19], [1.02, 2.49, 30.7], [3.44, 2.64, 31.18], [6.82, 5.29, 31.01], [4.48, 5.18, 30.33], [2.53, 0.42, 30.32], [5.38, 2.74, 29.44], [5.83, 6.28, 29.93], [4.78, 0.14, 28.79], [0.2, 0.31, 29.44], [6.38, 5.13, 28.63]], "largest_force_eV_per_A": 0.054}, "notes_on_the_results": {"warnings": ["Lu₂Ti₂O₇'s bare levels, and so the dipole, are those of its partly filled plane, and may be far from a real surface's. So may the line-up, where the crystals hardly bond.", "BaGeF₆'s bare levels, and so the dipole, are those of its partly filled plane, and may be far from a real surface's. So may the line-up, where the crystals hardly bond."]}, "run_times": ["structure search with the learned potential PET-MAD and D3 (160 atoms): 546 s on 16 vCPUs (AMD EPYC).", "r²SCAN+rVV10 potentials and edges of a bulk crystal in our DFT code (22 atoms): 30 s on 16 vCPUs (AMD EPYC).", "HSE06 band edges of a bulk crystal in our DFT code (22 atoms): 35 s on 60 vCPUs (AMD EPYC).", "r²SCAN+rVV10 potentials and edges of a bulk crystal in our DFT code (8 atoms): 5 s on 16 vCPUs (AMD EPYC).", "HSE06 band edges of a bulk crystal in our DFT code (8 atoms): 10 s on 16 vCPUs (Intel Xeon).", "r²SCAN+rVV10 relaxation of a slab in our DFT code, 4 runs (88 to 160 atoms): 269 to 2,777 s each on 16 vCPUs (Intel Xeon).", "r²SCAN+rVV10 single point of a slab in our DFT code, 4 runs (88 to 160 atoms): 276 to 2,423 s each on 16 vCPUs (Intel Xeon).", "r²SCAN+rVV10 relaxation of a slab in our DFT code (72 atoms): 49 s on 16 vCPUs (Intel Xeon).", "r²SCAN+rVV10 single point of a slab in our DFT code (72 atoms): 94 s on 16 vCPUs (Intel Xeon)."]}